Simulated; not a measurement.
{"formula": "CmP3O9", "space_group": "C222_1", "property": "effective masses", "method": {"name": "r²SCAN without spin–orbit coupling or phonons, as the bare bands' conductivity masses, averaged over each edge's carriers at 300 K", "program": "The DFT code and BoltzTraP2 26.3.1"}, "notes": ["A carrier's mass is the harmonic mean over directions.", "The distance to the next band is the least at one k-point, among the states within 0.1 eV of the edge.", "The moments are held in their order, which a real crystal may have lost at 300 K. Another order, even of nearly the same energy, can halve or double a heavy mass.", "Values are capped at 50 mₑ. A heavier mass is only rough, and the interpolation's noise can make it far too light.", "In reality an actinide's 5f bands are much changed by spin–orbit coupling and by correlation, which are left out, so the figures for any edge that is made of them are only a rough guide.", "Coordinates of k are in the reciprocal axes of the conventional cell.", "The remaining notes are on the crystal's structure and ground state.", "Nearly all the compounds of Cm from which the hull is built are copies of like elements' compounds, so a missing competing phase is likelier than usual.", "The gap in r²SCAN is typically 20 to 30% too narrow, by our tests.", "With spin–orbit coupling a gap in r²SCAN is usually too narrow, so it needn't be nearer the real one than the gap without.", "r²SCAN can choose the wrong magnetic order, or give one to a crystal that really has none."], "caution": "Some of these results are doubtful; see the notes after them.", "values": {"electron_mass_mₑ": "over 50", "electron_masses_by_direction_mₑ": {"along c": "over 50", "along b": "over 50", "along a": "over 50"}, "electron_density_of_states_mass_mₑ": "over 50", "conduction_bottom_at": "zone-boundary point k = (0, 1, 0)", "distance_to_the_next_conduction_band_of_its_spin_eV": 0.0, "hole_mass_mₑ": 5.9, "hole_masses_by_direction_mₑ": {"along b": 2.3, "along a": 13, "along c": "over 50"}, "hole_density_of_states_mass_mₑ": 9.4, "effective_density_of_valence_states_at_300_K_per_cm3": 7.2e+20, "valence_top_at": "zone-boundary point k = (0, 1, 0.5)", "distance_to_the_next_valence_band_of_its_spin_eV": 0.08}, "structure": {"cell": {"a": 8.543, "b": 11.172, "c": 7.292}, "sites": [["Cm", "4a", 0.1242, 0, 0], ["P", "4a", 0.7483, 0, 0], ["P", "8c", 0.0105, 0.3251, 0.454], ["O", "4b", 0, 0.3762, 0.25], ["O", "8c", 0.0195, 0.1948, 0.0397], ["O", "8c", 0.1378, 0.3909, 0.9552], ["O", "8c", 0.1538, 0.0205, 0.6686], ["O", "8c", 0.1557, 0.373, 0.5376]], "relaxed_in": "r²SCAN", "starting_structure": "a guess, made by putting other elements into another crystal's structure, with its cell estimated from like compounds, by learned potentials and a fit to DFT's volumes"}, "ground_state": {"method": "r²SCAN", "program": "dft", "energy_above_hull_meV_per_atom": 0, "magnetic_order": "antiferromagnetic"}, "notes_on_the_results": {"notes": ["Electrons, whose edge lies at the zone-boundary point k = (0, 1, 0): 490 mₑ along c, 580 along b and 790 along a, with a harmonic mean of 600. Their density-of-states mass, with all bands and valleys, is 52 mₑ. Two bands of one spin meet at the edge, to within 5 meV.", "The valence band comes within 0.02 eV of its top at the zone-boundary point k = (0, 1, 0) too.", "Holes, whose edge lies at the zone-boundary point k = (0, 1, 0.5): 2.32 mₑ along b, 13.2 along a and over 1600 along c, with a harmonic mean of 5.91. Their band comes within 0.02 eV of that edge at the zone-boundary point k = (0, 1, 0), where the gap counts as direct. Their density-of-states mass, with all bands and valleys, is 9.41 mₑ. At the edge's own wavevector, the next band of its spin lies 0.20 eV lower. Among the states within 0.1 eV of the edge, that vertical distance falls to about 0.08 eV.", "HSE06 puts the conduction bottom at Γ, so the electrons' masses may differ from these.", "HSE06 puts the valence top near k = (0.67, 0, 0), so the holes' masses may differ from these."], "on_the_method": {"known_error": "We have no test on magnets or on bands as narrow as its electrons' and holes', whose masses depend strongly on the functional, and whose real carriers often hop as small polarons."}}, "run_times": {"this_property": ["r²SCAN single point with band energies, 6 runs (26 atoms, 128 k-points, spin-polarised): from 63 s (bands at 43 k-points) to 6.2 min (bands at 296 k-points) on 16 vCPUs, summing to 19 min.", "BoltzTraP2, band interpolation and Boltzmann transport (26 atoms, 30 bands, 522 irreducible k-points): 8 s on 4 vCPUs (AMD EPYC).", "Together these used 5.0 vCPU-hours."]}}